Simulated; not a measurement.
{"formula": "FrTcF6", "space_group": "R-3m", "property": "magnetic ground state among collinear orders", "method": {"name": "r²SCAN", "program": "dft", "known_error": "On insulators without a U in our tests, it told rightly whether a magnet has a net moment or is an antiferromagnet in 124 of 135, missed measured ordered moments by 0.4 μB on average, and gave an order to 9 of 22 that really have none."}, "notes": ["The moments are spins alone, and a site's is that within a sphere whose radius is about 0.4 of its atom's shortest bond. That holds only a third to three quarters of a 4d or 5d ion's spin.", "The values with spin–orbit coupling rest on a further run, with no atom moved and the spins started along c. All the others leave it out.", "Nearly all the compounds of Fr from which the hull is built are copies of like elements' compounds, so a missing competing phase is likelier than usual."], "caution": "Some of these results are doubtful; see the notes after them.", "structure": {"cell": {"a": 8.14, "c": 8.17}, "sites": [["Fr", "3a", 0, 0, 0], ["Tc", "3b", 0, 0, 0.5], ["F", "18h", 0.1083, 0.8917, 0.6337]], "relaxed_in": "r²SCAN", "starting_structure": "a guess, made by putting other elements into another crystal's structure, with its cell estimated from like compounds, by learned potentials and a fit to DFT's volumes"}, "values": {"magnetic_order": "ferromagnetic", "kind_of_order_is_decided_in_this_method": false, "net_moment_μB_per_formula_unit": 2.0, "magnetisation_T": 0.15, "site_moments_μB": {"Tc": 1.1, "F": 0.05}, "with_spin_orbit": {"sizes_of_spin_moments_μB": {"Tc": 1.09}, "net_spin_moment_μB_per_formula_unit": 1.99}, "without_it_on_the_same_k_points": {"sizes_of_spin_moments_μB": {"Tc": 1.1}, "net_spin_moment_μB_per_formula_unit": 2.0}, "list_of_orders_from_another_structure_or_filling": [{"order": "parallel spins", "energy_meV_per_magnetic_atom": 0}, {"order": "spins opposed in none of the Tc–Tc pairs at 5.42 Å and all at 5.45 Å", "energy_meV_per_magnetic_atom": 0.0}, {"order": "spins opposed in half of the Tc–Tc pairs at 5.42 Å and none at 5.45 Å", "energy_meV_per_magnetic_atom": 0.2}, {"order": "spins opposed in all of the Tc–Tc pairs at 5.42 Å and all at 5.45 Å", "energy_meV_per_magnetic_atom": 0.3}]}, "ground_state": {"method": "r²SCAN", "program": "dft", "energy_above_hull_meV_per_atom": 0}, "notes_on_the_results": {"notes": ["By their coarse meshes of k-points, the list's energies can be several meV off.", "The runs in the list of orders had another structure, spin state or filling of the orbitals than the ground state, so their energies don't measure the coupling of its spins.", "The lowest orders that were compared lie within 1 meV per magnetic atom of each other, so in this method the crystal would order only below about 10 K, if at all, unless other pairs of spins couple more strongly.", "The magnetic order is undecided, since the lowest states are too close to rank with confidence. One of them has opposed spins and no net moment, and the values are for another.", "This is the lowest state found from 14 collinear starts. The list's distances and energies, per Tc, are from rougher runs with fewer k-points, on one structure close to the final one. With the two compared states relaxed and with the full k-points, the best other state lies within 0.1 meV per Tc of it. In the rougher runs, an opposed order at +0.3 meV per Tc has a gap in r²SCAN that is 0.13 eV wider than parallel spins'. The list leaves out further states, from +0.3 up.", "Parallel spins gain 83 meV per Tc on leaving the crystal's symmetry, under which the electrons share a degenerate level's orbitals equally. That comes from filling some of those orbitals rather than others, together with the distortion, and mostly from the filling if the atoms hardly move.", "A distortion to a lower symmetry strains the crystal by up to 0.4% and shifts atoms by up to 0.03 Å, which is averaged out in the structure that is given.", "Without a U, the gap in r²SCAN of a compound with moments on an open d shell can be several times too narrow."]}}